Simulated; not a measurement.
{"property": "nucleation of a metal on a surface: a small cluster, flat against heaped", "metal": "Al", "atoms": 2, "substrate": "bare Si(100), with buckled dimers (p(2×2))", "series": ["Al clusters on bare Si(100), with buckled dimers (p(2×2)), by the number of atoms", "Clusters of 2 atoms on bare Si(100), with buckled dimers (p(2×2)), by the metal", "Clusters of 2 Al atoms, by the substrate"], "slab": "The slab was cut from the bulk crystal, with 7 atomic layers and an H-capped back. The lowest 2 layers and their H are held. Its cell has 72 atoms. The p(2×2) buckling stands in for the real face's closely related c(4×2).", "method": "Plane-wave PAW DFT, with a dipole correction, a 2×2 k-mesh shifted off Γ and 0.03 eV of Gaussian smearing, from which the energies are extrapolated to none. r²SCAN+rVV10 (cutoff 510 eV) chose the structures. PBEsol (510 eV) and rev-vdW-DF2 (510 eV) relaxed those again wherever they give a value, with no wider search. All are on r²SCAN+rVV10's lattice. HSE06+D3(BJ) (510 eV) gives single points on r²SCAN+rVV10's structures. In the DFT code each final energy had a search for lower electronic states with collinear spins, which doesn't try every magnetic order. There is no spin–orbit, zero-point or thermal term, and no vibrations were calculated. The free atom is in each method's lowest state, which needn't be the real atom's.", "search": "The learned potentials PET-MAD-S v1.6.0 and PET-OMat-S v1.0.0 (with D3) and a third one relaxed 350 random, grown and altered starts, and any that split or came within 4.3 Å of its periodic image was dropped. r²SCAN+rVV10 at 450 eV on a 1×1 k-mesh shifted off Γ began to relax 7 of their low structures, and went on with 2, of which 1 had the full settings. A potential also chose some of the relaxations' steps, but every structure here ends on DFT's own forces (at most 0.06 eV/Å, or 0.08 in the other relaxed methods). In rev-vdW-DF2 the lone adatom is a lower one, at another site or spin than the one that is printed, from a separate search for its diffusion in the same cell. The clusters had no such search, so that is left out of the agreement on the binding's sign.", "definitions": "A cluster is heaped if an atom sits on top of others, or stands over 1.2 Å above one and clearly further from the slab, so an upright one counts. Any other is called flat, and can be tilted, puckered or even three-dimensional. Either may be a saddle. One under which a bond of the slab has parted counts apart, as reacted. Reactions, alloying and defects weren't searched for. But for their difference, the energies are of the lower of flat and heaped, and a positive binding is a gain.", "known_errors": "This method missed our own marks against measurements. In r²SCAN+rVV10, dimers' binding on metals had a median error of 47% (0.09 eV; always guessing the measured median gives 34%), too strong in 6 of 14, with the right sign in 10 of 11 changes over 0.1 eV. Lone atoms' binding, nearly all on metals, had a median error of 26% (0.53 eV; always guessing the measured median gives 15%), too strong in 21 of 26, with the right sign in 48 of 62 changes over 0.1 eV. Whether the flat cluster of six is the lower gave the observed wetting in 50 of 59 pairs, and wrongly said 'wets' in 9 and 'does not wet' in 0, while guessing that metals alone are wetted gets 50. No nitride, silica or passivated face was among these. A search of twice the effort from another seed, on 25 random pairs of this sort, ended over 0.1 eV lower for 8 of 129 structures and as much higher for 1 (by at most 1.2 eV, or 11% of that one's binding against free atoms). It found 6 forms that the first hadn't, and missed 3. With a denser mesh (and a metal one layer thicker) or a wider sheet, the binding per atom of 12 clusters of four against free atoms moved by at most 0.09 eV (2%). Heaped less flat moved by at most 0.11 eV (10% of its mean size), but for one case whose new search missed the lowest heap, by 2.0 eV.", "doubts": ["Some of these results are doubtful; see the notes after them."], "energies_eV": {"binding per atom, against lone adatoms": {"r²SCAN+rVV10": 0.65, "PBEsol": 0.4, "rev-vdW-DF2": 0.46, "HSE06+D3(BJ)": 0.67}, "binding of the last atom, against a lone adatom": {"r²SCAN+rVV10": 1.3, "PBEsol": 0.8, "rev-vdW-DF2": 0.92, "HSE06+D3(BJ)": 1.34}, "energy per atom over the bulk metal": {"r²SCAN+rVV10": -0.19, "PBEsol": 0.04, "rev-vdW-DF2": -0.11}, "binding per atom, against free atoms": {"r²SCAN+rVV10": 3.93, "PBEsol": 3.76, "rev-vdW-DF2": 3.46, "HSE06+D3(BJ)": 3.81}}, "agreement_on_the_sign": {"binding per atom, against lone adatoms": "all 3 methods agree"}, "forms_not_found": {"heaped": "The potentials' search gave no heaped structure, so DFT tried none."}, "structures_in_r²SCAN+rVV10": {"surface_cell_ang": [[10.87, 0.0], [0.0, 10.87]], "flat": {"shape": "a line", "raised_atoms": 0, "distances_between_neighbours_ang": [2.67], "each_atom's_nearest_in_the_slab_ang": ["Si 2.45, Si 2.51, Si 2.63", "Si 2.47, Si 2.49, Si 2.65"], "heights_over_the_clean_slab's_highest_atom_but_H_ang": [0.85, 0.85], "largest_move_of_a_slab_atom_but_H_ang": 0.58, "bader_charge_e": 2.23, "atoms'_Hirshfeld_moments_muB": [0.0, 0.0], "moment_of_the_cell_muB": 0.0, "highest_filled_and_lowest_empty_level_on_the_mesh_from_the_vacuum_eV": [-4.74, -4.28], "binding_within_the_cluster_lifted_off_and_frozen_eV": 1.63, "binding_of_that_frozen_cluster_to_the_slab_eV": 6.23, "distance_to_its_periodic_image_ang": 9.1, "atoms_from_its_middle_ang": ["Al 0.99 -0.90 0.00", "Al -0.99 0.90 0.00"], "nearest_slab_atoms_ang": ["Si 3.18 -0.67 -1.07", "Si -3.16 0.49 -1.10", "Si -0.59 3.11 -1.05", "Si 0.45 -3.10 -1.07", "Si 1.41 -1.44 -2.54", "Si -1.46 1.42 -2.55"]}}, "states_in_HSE06+D3(BJ)": {"flat": {"moment_of_the_cell_muB": 0.0, "highest_filled_and_lowest_empty_level_on_the_mesh_from_the_vacuum_eV": [-4.85, -4.06]}, "clean slab": {"band_edges_from_the_vacuum_on_a_2x2_mesh_through_Gamma_eV": [-5.52, -4.79]}}, "lone_adatom": {"binding_against_the_free_atom_eV": {"r²SCAN+rVV10": 3.28, "PBEsol": 3.36, "rev-vdW-DF2": 3.0, "HSE06+D3(BJ)": 3.14}, "in_r²SCAN+rVV10": {"each_atom's_nearest_in_the_slab_ang": ["Si 2.47, Si 2.47, Si 2.78"], "heights_over_the_clean_slab's_highest_atom_but_H_ang": [1.08], "largest_move_of_a_slab_atom_but_H_ang": 0.45, "bader_charge_e": 1.1, "atoms'_Hirshfeld_moments_muB": [0.0], "moment_of_the_cell_muB": 1.0, "highest_filled_and_lowest_empty_level_on_the_mesh_from_the_vacuum_eV": [-4.85, -4.38]}}, "free_atom's_unpaired_electrons": {"r²SCAN+rVV10": 1.0, "PBEsol": 1.0, "rev-vdW-DF2": 1.0, "HSE06+D3(BJ)": 1.0}, "bulk_metal_cohesive_energy_eV": {"r²SCAN+rVV10": 3.74, "PBEsol": 3.81, "rev-vdW-DF2": 3.35}, "clean_slab_in_r²SCAN+rVV10": {"band_edges_from_the_vacuum_on_a_2x2_mesh_through_Gamma_eV": [-5.36, -4.98]}, "notes_on_the_results": {"doubts": ["The program questioned the state or energy of the lone adatom in HSE06+D3(BJ) (dispersion_reference_change), the flat cluster in HSE06+D3(BJ) (dispersion_reference_change) and the clean slab in HSE06+D3(BJ) (dispersion_reference_change)."]}, "run_times": ["relaxations with a learned potential, and not DFT, 5 runs (73 to 74 atoms): 1 to 8 s each on one shared H100.", "search for a cluster's structures on the learned potential PET-MAD-S v1.6.0, 2 runs (73 to 74 atoms): 99 to 321 s each on 8 vCPUs (Intel Xeon).", "search for a cluster's structures on the learned potential PET-OMat-S v1.0.0, 2 runs (73 to 74 atoms): 92 to 214 s each on 8 vCPUs (Intel Xeon).", "r²SCAN+rVV10 points of a first look at a cluster, in the DFT code, 8 runs (73 to 74 atoms): 73 to 275 s each on 8 vCPUs (AMD EPYC, Intel Xeon).", "r²SCAN+rVV10 points of a first look at a cluster (first steps chosen on PET-MAD-S v1.6.0, corrected to them), in the DFT code, 4 runs (73 to 74 atoms): 42 to 122 s each on 8 vCPUs (AMD EPYC, AMD EPYC 9755, Intel Xeon).", "r²SCAN+rVV10 points that relax a cluster (first steps chosen on PET-MAD-S v1.6.0, corrected to them), in the DFT code, 3 runs (73 to 74 atoms): 122 to 380 s each on 8 vCPUs (AMD EPYC, Intel Xeon).", "r²SCAN+rVV10 points that relax a cluster, with the search for lower states (first steps chosen on PET-MAD-S v1.6.0, corrected to them), in the DFT code (74 atoms): 311 s on 16 vCPUs (AMD EPYC 9755).", "PBEsol points that relax a cluster, with the search for lower states (first steps chosen on PET-MAD-S v1.6.0, corrected to them), in the DFT code (74 atoms): 362 s on 16 vCPUs (Intel Xeon).", "rev-vdW-DF2 points that relax a cluster, with the search for lower states (first steps chosen on PET-MAD-S v1.6.0, corrected to them), in the DFT code (74 atoms): 330 s on 16 vCPUs (Intel Xeon).", "HSE06+D3(BJ) single point of a cluster on its slab, with the search for lower states, in the DFT code, 2 runs (73 to 74 atoms): 540 to 816 s each on 32 vCPUs (AMD EPYC, AMD EPYC 9755).", "r²SCAN+rVV10 single points of a cluster lifted off its slab, with the search for lower states, in the DFT code (2 atoms): 119 s on 8 vCPUs (AMD EPYC 9755).", "r²SCAN+rVV10 relaxation of a clean slab (72 atoms): 71 s on 16 vCPUs (AMD EPYC).", "test of whether clusters break a slab's bonds, on the learned potential PET-MAD-S v1.6.0 (76 atoms): 117 s on 4 vCPUs (Intel Xeon).", "test of whether clusters break a slab's bonds, on the learned potential PET-OMat-S v1.0.0 (76 atoms): 75 s on 4 vCPUs (Intel Xeon).", "drawing of a cluster's random starts, 14 runs (73 to 78 atoms): 1 to 2 s each on 4 vCPUs (AMD EPYC, Intel Xeon).", "r²SCAN+rVV10 points of a first look at a cluster (first steps chosen on PET-OMat-S v1.0.0, corrected to them), in the DFT code, 3 runs (73 atoms): 63 to 82 s each on 8 vCPUs (AMD EPYC, AMD EPYC 9755).", "r²SCAN+rVV10 points that relax a cluster, in the DFT code (73 atoms): 32 s on 8 vCPUs (AMD EPYC).", "r²SCAN+rVV10 points that relax a cluster (first steps chosen on PET-OMat-S v1.0.0, corrected to them), in the DFT code, 2 runs (73 atoms): 75 to 187 s each on 8 vCPUs (Intel Xeon).", "r²SCAN+rVV10 points that relax a cluster, with the search for lower states, in the DFT code (73 atoms): 206 s on 16 vCPUs (AMD EPYC).", "PBEsol relaxation of a clean slab, 2 runs (72 atoms): 16 to 53 s each on 16 vCPUs (AMD EPYC).", "PBEsol points that relax a cluster, with the search for lower states, in the DFT code (73 atoms): 439 s on 16 vCPUs (AMD EPYC).", "rev-vdW-DF2 relaxation of a clean slab, 2 runs (72 atoms): 32 to 65 s each on 16 vCPUs (AMD EPYC).", "rev-vdW-DF2 points that relax a cluster, with the search for lower states, in the DFT code (73 atoms): 195 s on 16 vCPUs (AMD EPYC 9755).", "r²SCAN+rVV10 single point of a clean slab, with the search for lower states, in the DFT code (72 atoms): 67 s on 16 vCPUs (AMD EPYC).", "r²SCAN+rVV10 states of a free atom in the DFT code (1 atoms): 249 s on 8 vCPUs (AMD EPYC).", "r²SCAN+rVV10 relaxation of a bulk metal in the DFT code (1 atoms): 8 s on 8 vCPUs (AMD EPYC).", "r²SCAN+rVV10 single point of a clean slab, for its band edges, in the DFT code (72 atoms): 10 s on one H200.", "PBEsol single point of a clean slab, with the search for lower states, in the DFT code (72 atoms): 50 s on 16 vCPUs (AMD EPYC).", "PBEsol states of a free atom in the DFT code (1 atoms): 78 s on 8 vCPUs (AMD EPYC).", "PBEsol relaxation of a bulk metal in the DFT code (1 atoms): 6 s on 8 vCPUs (AMD EPYC).", "rev-vdW-DF2 single point of a clean slab, with the search for lower states, in the DFT code (72 atoms): 58 s on 16 vCPUs (AMD EPYC).", "rev-vdW-DF2 states of a free atom in the DFT code (1 atoms): 164 s on 8 vCPUs (AMD EPYC).", "rev-vdW-DF2 relaxation of a bulk metal in the DFT code (1 atoms): 9 s on 8 vCPUs (AMD EPYC).", "HSE06+D3(BJ) single point of a clean slab, with the search for lower states, in the DFT code (72 atoms): 29 s on one H100.", "HSE06+D3(BJ) states of a free atom in the DFT code (1 atoms): 80 s on 8 vCPUs (AMD EPYC).", "HSE06+D3(BJ) single point of a clean slab, for its band edges, in the DFT code (72 atoms): 12 s on one H200."]}